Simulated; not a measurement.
{"series": "Wet etching by OH⁻, with 4 further water molecules: Si(SiH₃)–SiH₃, with H or F on the centre", "what_changes": "the number of F groups on the centre", "about": "These values are gathered from the members' own records, and the series may have further members that aren't given here. A pair of members is compared in the methods that have both. The methods disagree on it if two put it in opposite orders, each by more than any stated margin, and it's otherwise too close to tell if one is within that margin. Signs are counted likewise. A percentage is null where the mean size is within the margin. Agreement between methods doesn't show that they're right.", "quantities": [{"quantity": "the free-energy barrier at 25 °C, in kJ/mol, as the largest rise from the separate reactants, their complex or an intermediate", "methods_and_checks": ["Each cluster is a free molecule, whose name gives the bond that breaks after a dash, or as atoms 1 and 2 of its SMILES, and one step's rate isn't a film's etch rate. The functionals' values are def2-TZVPD single points by PySCF 2.15.1, in SMD water unless another continuum is named, on B3LYP-D4's structures, which a learned potential proposed, and with B3LYP-D4's vibrations. Any CCSD(T) is Psi4 1.11's DLPNO, with MP2's correction to the basis limit and ωB97M-V's solvation. The separate reactants are the cluster alone, and the etchant with its waters, each at 1 mol/L but for water, which is pure. Every method's barrier is along the path whose top is the lowest found by ωB97M-V, though it may start from a minimum beside that path, and every method's highest free energy is on that same path, which needn't be the lowest by the other methods. These calculations missed their check against measurements. ωB97M-V's barriers are 13 kJ/mol (17%) off on average for molecules in water, and order 49 of 53 clearly different pairs rightly, but its differences are about as far off as the measured ones are large. Against films' etch rates it's 27 kJ/mol (30%) off for Si, Ge and their compounds, and 44 (54%) too low for metals' oxides. It orders only 24 of 35 clear pairs of films rightly, and wrongly makes nitride faster than silica in dilute HF, and Ge slower than Si in H₂O₂.", "Water's own path also runs in such a bath, so a barrier above water's doesn't mean that this etchant slows the step."], "members": [{"member": "SiH₂(SiH₃)–SiH₃", "note": "Associative.", "ωB97M-V": 54.4, "PBE0-D3(BJ)": 65.5, "r²SCAN-D4": 67.5, "LC-ωPBE-D3(BJ)": 76.5, "CCSD(T)": 67.0, "ωB97M-V in C-PCM": 49.4}, {"member": "Si(SiH₃)F₂–SiH₃", "note": "Associative.", "ωB97M-V": 42.3, "PBE0-D3(BJ)": 42.1, "r²SCAN-D4": 45.0, "LC-ωPBE-D3(BJ)": 58.9, "CCSD(T)": 40.0, "ωB97M-V in C-PCM": 42.2}], "agreement": {"margin": 4.0, "all methods": {"on_each_member's_sign": {"agree": 2, "disagree": 0}, "on_each_pair's_order": {"agree": 1, "disagree": 0}}, "PBE0-D3(BJ) against ωB97M-V": {"on_each_member's_sign": {"agree": 2, "disagree": 0}, "on_each_pair's_order": {"agree": 1, "disagree": 0}, "mean_difference": 5.45, "mean_absolute_difference_as_percent_of_the_mean_size": 11.7, "mean_absolute_difference_in_changes_between_members_as_percent_of_their_mean_size": 93.4}, "r²SCAN-D4 against ωB97M-V": {"on_each_member's_sign": {"agree": 2, "disagree": 0}, "on_each_pair's_order": {"agree": 1, "disagree": 0}, "mean_difference": 7.9, "mean_absolute_difference_as_percent_of_the_mean_size": 16.3, "mean_absolute_difference_in_changes_between_members_as_percent_of_their_mean_size": 86.0}, "LC-ωPBE-D3(BJ) against ωB97M-V": {"on_each_member's_sign": {"agree": 2, "disagree": 0}, "on_each_pair's_order": {"agree": 1, "disagree": 0}, "mean_difference": 19.4, "mean_absolute_difference_as_percent_of_the_mean_size": 40.0, "mean_absolute_difference_in_changes_between_members_as_percent_of_their_mean_size": 45.5}, "CCSD(T) against ωB97M-V": {"on_each_member's_sign": {"agree": 2, "disagree": 0}, "on_each_pair's_order": {"agree": 1, "disagree": 0}, "mean_difference": 5.15, "mean_absolute_difference_as_percent_of_the_mean_size": 15.4, "mean_absolute_difference_in_changes_between_members_as_percent_of_their_mean_size": 123.1}, "ωB97M-V in C-PCM against ωB97M-V": {"on_each_member's_sign": {"agree": 2, "disagree": 0}, "on_each_pair's_order": {"agree": 1, "disagree": 0}, "mean_difference": -2.55, "mean_absolute_difference_as_percent_of_the_mean_size": 5.3, "mean_absolute_difference_in_changes_between_members_as_percent_of_their_mean_size": 40.5}}}, {"quantity": "the path's highest free energy above the separate reactants at 25 °C, in kJ/mol", "methods_and_checks": ["Each cluster is a free molecule, whose name gives the bond that breaks after a dash, or as atoms 1 and 2 of its SMILES, and one step's rate isn't a film's etch rate. The functionals' values are def2-TZVPD single points by PySCF 2.15.1, in SMD water unless another continuum is named, on B3LYP-D4's structures, which a learned potential proposed, and with B3LYP-D4's vibrations. Any CCSD(T) is Psi4 1.11's DLPNO, with MP2's correction to the basis limit and ωB97M-V's solvation. The separate reactants are the cluster alone, and the etchant with its waters, each at 1 mol/L but for water, which is pure. Every method's barrier is along the path whose top is the lowest found by ωB97M-V, though it may start from a minimum beside that path, and every method's highest free energy is on that same path, which needn't be the lowest by the other methods. These calculations missed their check against measurements. ωB97M-V's barriers are 13 kJ/mol (17%) off on average for molecules in water, and order 49 of 53 clearly different pairs rightly, but its differences are about as far off as the measured ones are large. Against films' etch rates it's 27 kJ/mol (30%) off for Si, Ge and their compounds, and 44 (54%) too low for metals' oxides. It orders only 24 of 35 clear pairs of films rightly, and wrongly makes nitride faster than silica in dilute HF, and Ge slower than Si in H₂O₂.", "Water's own path also runs in such a bath, so a barrier above water's doesn't mean that this etchant slows the step."], "members": [{"member": "SiH₂(SiH₃)–SiH₃", "ωB97M-V": 54.4, "PBE0-D3(BJ)": 65.5, "r²SCAN-D4": 67.5, "LC-ωPBE-D3(BJ)": 76.5, "CCSD(T)": 67.0, "ωB97M-V in C-PCM": 49.4}, {"member": "Si(SiH₃)F₂–SiH₃", "ωB97M-V": 29.2, "PBE0-D3(BJ)": 31.7, "r²SCAN-D4": 26.3, "LC-ωPBE-D3(BJ)": 30.8, "CCSD(T)": 40.0, "ωB97M-V in C-PCM": 26.2}], "agreement": {"margin": 4.0, "all methods": {"on_each_member's_sign": {"agree": 2, "disagree": 0}, "on_each_pair's_order": {"agree": 1, "disagree": 0}}, "PBE0-D3(BJ) against ωB97M-V": {"on_each_member's_sign": {"agree": 2, "disagree": 0}, "on_each_pair's_order": {"agree": 1, "disagree": 0}, "mean_difference": 6.8, "mean_absolute_difference_as_percent_of_the_mean_size": 16.3, "mean_absolute_difference_in_changes_between_members_as_percent_of_their_mean_size": 34.1}, "r²SCAN-D4 against ωB97M-V": {"on_each_member's_sign": {"agree": 2, "disagree": 0}, "on_each_pair's_order": {"agree": 1, "disagree": 0}, "mean_difference": 5.1, "mean_absolute_difference_as_percent_of_the_mean_size": 19.1, "mean_absolute_difference_in_changes_between_members_as_percent_of_their_mean_size": 63.5}, "LC-ωPBE-D3(BJ) against ωB97M-V": {"on_each_member's_sign": {"agree": 2, "disagree": 0}, "on_each_pair's_order": {"agree": 1, "disagree": 0}, "mean_difference": 11.9, "mean_absolute_difference_as_percent_of_the_mean_size": 28.3, "mean_absolute_difference_in_changes_between_members_as_percent_of_their_mean_size": 81.3}, "CCSD(T) against ωB97M-V": {"on_each_member's_sign": {"agree": 2, "disagree": 0}, "on_each_pair's_order": {"agree": 1, "disagree": 0}, "mean_difference": 11.7, "mean_absolute_difference_as_percent_of_the_mean_size": 28.0, "mean_absolute_difference_in_changes_between_members_as_percent_of_their_mean_size": 7.1}, "ωB97M-V in C-PCM against ωB97M-V": {"on_each_member's_sign": {"agree": 2, "disagree": 0}, "on_each_pair's_order": {"agree": 1, "disagree": 0}, "mean_difference": -4.0, "mean_absolute_difference_as_percent_of_the_mean_size": 9.6, "mean_absolute_difference_in_changes_between_members_as_percent_of_their_mean_size": 7.9}}}]}